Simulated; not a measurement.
{"property": "binding of a point defect to a dislocation", "host": "Zr", "host_structure": "hcp", "dislocation": "prismatic ⟨a⟩ edge dislocation", "burgers_vector": "1/3⟨11-20⟩, 3.18 Å long", "line": "[0001]", "glide_plane": "{1-100}", "defect": "interstitial C", "series": ["Interstitials at the prismatic ⟨a⟩ edge dislocation in Zr, by defect", "Interstitial C at the dislocations of Zr, by dislocation", "Interstitial C at the prismatic ⟨a⟩ edge dislocation in hcp elements, by host"], "definition": "The defect's energy in the perfect crystal less that at its best place found at the core, each over the same cell without it, so that a positive value means attraction. The defect is defined by the atoms added and removed, and may take any shape.", "cell": "A periodic cell of 648 atoms, 10.2 Å long along the line, has two straight dislocations of opposite sign. Each lies 25 Å from the nearest other, and the cell was strained to cancel its mean normal stresses across the line, which leaves shear stresses of up to 0.1 GPa. Like dislocations repeat every 43 Å on a glide plane, which makes a split or spread core narrower than a lone one. One dislocation takes the defect.", "method": "Plane-wave PAW DFT in our DFT code, at 0 K, with no vibrations or spin–orbit coupling. Every run has a cutoff of 330 eV (the middle of its fade, and below the program's default for many elements) and Gaussian smearing of 0.25 eV. PBEsol relaxed the structures, at its own lattice. The values in r²SCAN and RPBE are single points on those, scaled to each one's own volume. Each supercell's energy follows our DFT code's search for lower electronic states, magnetic ones included. The reference is a perfect supercell of 256 atoms with the same length along the line. Forces are under 0.02 eV/Å, with the atoms over 13 Å across the line from the defect held, on a 1×1×2 k-mesh that is shifted by a quarter step. Half-shifted meshes of 2×2×6 and 3×3×6 in the two cells, run from the same moments with no new search, change PBEsol's binding by +0.02 eV, which is added to each method's value. They also decide between places within 0.08 eV.", "search": "At the core the learned potential PET-MAD made 72 relaxations, from unlike hollows and other places and from random leaps. DFT relaxed 4 structures: the lowest of those. The perfect crystal was searched likewise, with 1 in DFT.", "known_errors": "This kind of calculation narrowly missed its check against measurements. r²SCAN gave 9 of 13 bindings within a factor of 1.5 (median error 18%), while H in Al, N in Fe, O in Ta and Ag in Al were 36 to 70% too weak. Differences between like cases had 13 of 16 signs right, but a median error of 53%, where 50% was allowed. That covers only the hosts Al, Fe, Ni, Cu, Ag, Ta and W. In a test with embedded-atom potentials, this cell bound a vacancy 27% more strongly in Mg and 57% more strongly in Zr than a cell over twice as wide. In 5 DFT repeats, a line at least half as long again changed the binding by 0.015 eV (3%) on average. In 11 random cases, a search twice as wide and from another seed changed none by over 0.03 eV (3%). On nine bindings in Al, Cu, Mo and W, eight of them in smaller cells, r²SCAN in VASP differed by 0.012 eV (2%) on average, and by at most 0.035 eV (9%). On 27 in Al, Nb and Ta it differed by 0.029 eV (4%) on average, and most for Fe, whose moments differed too: by 0.12 eV (14%) in Ta, and by 0.23 eV in Nb, where our DFT code found no binding. In 58 tests of r²SCAN, PBEsol and RPBE on small cells, these settings gave forces within 0.5% of those at 600 eV with the default cores.", "binding_energy_eV": {"PBEsol": 0.16, "r²SCAN": 0.16, "RPBE": 0.17}, "agreement": "All find attraction. They span 0.01 eV, or 6% of their mean size.", "by_place": {"about": "PBEsol's binding at each unlike place that it relaxed, on the relaxations' mesh, plus the finer meshes' change of the best place's binding. So the other rows can be 0.1 eV off.", "columns": ["x from the core's middle (Å)", "y", "the clean site's volume (% over the crystal's)", "nearest atoms", "binding (eV)"], "rows": [[-2.2, 3.4, 3.5, "6 Zr at 2.23–2.27 Å", 0.16], [1.0, 1.4, 3.7, "6 Zr at 2.21–2.35 Å", -0.1], [-0.5, 0.0, 1.7, "6 Zr at 2.22–2.32 Å", -0.11]]}, "structures_in_PBEsol": {"about": "Of the main states. Atoms are given in Å from the guest, with z along the line, and at the core y normal to {1-100}. The crystal's nearest neighbours are 3.17 Å apart. An interstitial's clean site is the six nearest atoms of the clean cell. A Löwdin charge depends on its basis, and suits only a comparison of the two places.", "clean_core": {"atoms_unlike_the_crystal's_by_common_neighbour_analysis_in_5.12_ang_of_line": {"other": 16}}, "at_the_core": {"ang_from_the_core's_middle": 4.1, "side": "away from the extra half-plane (stretched)", "clean_site's_Voronoi_volume_percent_over_the_crystal's": 3.5, "nearest_atoms": "6 Zr at 2.23–2.27 Å", "host_atoms_that_moved_over_0.3_bonds": 0, "Lowdin_charge_e": -0.69, "moment_added_to_the_cell_muB": 0.0, "atoms": ["C 0.00 0.00 0.00", "Zr 0.03 -1.86 -1.22", "Zr -1.68 -0.78 1.29", "Zr 0.00 1.86 1.29", "Zr 1.69 -0.77 1.30", "Zr -1.61 0.96 -1.28", "Zr 1.61 0.95 -1.28", "Zr -0.01 3.73 -1.30", "Zr -3.35 -1.82 -1.27", "Zr -3.34 1.88 1.29", "Zr -1.22 -3.63 1.30", "Zr 3.36 -1.89 -1.26", "Zr 3.36 1.87 1.29", "Zr 1.72 -3.62 1.28", "Zr 1.68 -0.75 -3.83", "Zr -1.67 -0.76 -3.85", "Zr 0.00 1.89 -3.85", "Zr -1.66 0.98 3.85", "Zr 0.03 -1.89 3.88", "Zr 1.68 0.96 3.86"]}, "in_the_perfect_crystal": {"nearest_atoms": "6 Zr at 2.25 Å", "host_atoms_that_moved_over_0.3_bonds": 0, "Lowdin_charge_e": -0.68, "moment_added_to_the_cell_muB": 0.0, "atoms": ["C 0.00 0.00 0.00", "Zr -1.59 0.91 -1.30", "Zr 0.00 1.83 1.30", "Zr 1.59 -0.92 1.30", "Zr 0.00 -1.84 -1.29", "Zr -1.59 -0.92 1.30", "Zr 1.59 0.92 -1.30", "Zr -3.22 1.86 1.30", "Zr 0.00 3.71 -1.30", "Zr 3.22 1.86 1.30", "Zr -3.22 -1.86 -1.30", "Zr 3.22 -1.86 -1.30", "Zr 0.00 -3.72 1.30", "Zr -1.61 0.93 3.85", "Zr -1.61 -0.93 -3.85", "Zr 0.00 1.86 -3.85", "Zr 1.61 -0.93 -3.85", "Zr 1.61 0.93 3.85", "Zr 0.00 -1.86 3.85"]}}, "run_times": ["PBEsol relaxation of the host alone in the dipole's cell, with a search for lower electronic states, in our DFT code (648 atoms): 279 s on one H100.", "a search of a defect's sites and shapes, with the learned potential PET-MAD, 2 runs (256 to 648 atoms): 219 to 273 s each on 16 vCPUs (AMD EPYC).", "PBEsol relaxation of the defect in the dipole's cell, with a search for lower electronic states, in our DFT code, 4 runs (649 atoms): 202 to 213 s each on one H100.", "PBEsol single point of the host alone in the dipole's cell, on a finer mesh, in our DFT code (648 atoms): 116 s on one H100.", "PBEsol single point of the defect in the dipole's cell, on a finer mesh, in our DFT code (649 atoms): 136 s on one H100.", "r²SCAN single point of the defect in the dipole's cell, with a search for lower electronic states, in our DFT code (649 atoms): 447 s on one H100.", "r²SCAN single point of the host alone in the dipole's cell, with a search for lower electronic states, in our DFT code (648 atoms): 447 s on one H100.", "RPBE single point of the defect in the dipole's cell, with a search for lower electronic states, in our DFT code (649 atoms): 198 s on one H100.", "RPBE single point of the host alone in the dipole's cell, with a search for lower electronic states, in our DFT code (648 atoms): 210 s on one H100.", "PBEsol relaxation of the host alone in the perfect supercell, with a search for lower electronic states, in our DFT code (256 atoms): 39 s on one H100.", "PBEsol relaxation of the defect in the perfect supercell, with a search for lower electronic states, in our DFT code (257 atoms): 41 s on one H100.", "PBEsol single point of the host alone in the perfect supercell, on a finer mesh, in our DFT code (256 atoms): 26 s on one H100.", "PBEsol single point of the defect in the perfect supercell, on a finer mesh, in our DFT code (257 atoms): 30 s on one H100.", "r²SCAN single point of the defect in the perfect supercell, with a search for lower electronic states, in our DFT code (257 atoms): 66 s on one H100.", "r²SCAN single point of the host alone in the perfect supercell, with a search for lower electronic states, in our DFT code (256 atoms): 64 s on one H100.", "RPBE single point of the defect in the perfect supercell, with a search for lower electronic states, in our DFT code (257 atoms): 39 s on one H100.", "RPBE single point of the host alone in the perfect supercell, with a search for lower electronic states, in our DFT code (256 atoms): 40 s on one H100."]}